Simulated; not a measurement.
{"formula": "K2Pb4Si8O21", "space_group": "P-1", "property": "orbital make-up of the electronic states", "method": {"name": "r²SCAN, with Löwdin's projections of the states", "program": "our DFT code", "known_error": "In our tests on 61 crystals, our DFT code and VASP agreed within 0.05 eV on a centre and 1 point on a share nine times in ten, but another choice of orbitals often changes a share by 10 to 60% of itself, and typically moves a centre by 0.1 eV, or by 0.3 for an early metal's d and 0.7 for a metal's p."}, "notes": ["Our DFT code projects the states on free atoms' orbitals, made orthogonal by Löwdin's method, and our own script averages over energy, so counts and shares are approximate.", "A shell's centre is the mean energy of the middle 80% of its filled states, over all its element's atoms, and its marks are the means around their 10% and 90% points. Its count includes its share of the bonds, so a formally empty shell has one too.", "What a shell has below the lowest energy that is counted, as in the 2s bands of N, O and F, is left out, so its count can be short.", "Energies are from the valence-band top, and states are counted down to −12 eV, or −17 for K 3p and Pb 6s. A shell may have gaps between its marks, so its centre is a mean and needn't be a level. Weight in a distant band can pull a mark far out, and the centre too.", "The shares of the highest filled and the lowest empty state are means over any states that are degenerate with them. Those within 0.3 eV can differ, since a flatter band nearby can outweigh that state.", "The rest of the states lies in shells that aren't named, such as most elements' outer s, or in no orbital, as between the atoms. Most metals' empty p shells aren't projected on, so their neighbours' counts and shares take in part of that weight.", "These states are calculated without spin–orbit coupling, which would split Pb 6p.", "The remaining notes are on the crystal's structure and ground state.", "The gap in r²SCAN is typically 20 to 30% too narrow, by our tests.", "With spin–orbit coupling a gap in r²SCAN is usually too narrow, so it needn't be nearer the real one than the gap without."], "caution": "The crystal's structure or ground state is in some doubt; see the notes after the results.", "structure": {"cell": {"a": 6.898, "b": 7.376, "c": 12.129, "alpha": 86.56, "beta": 110.5, "gamma": 113.64}, "sites": [["K", "2i", 0.2213, 0.7084, 0.9385], ["Pb", "2i", 0.1266, 0.704, 0.3346], ["Pb", "2i", 0.1834, 0.1858, 0.4331], ["Si", "2i", 0.1555, 0.2065, 0.9627], ["Si", "2i", 0.3231, 0.1361, 0.7808], ["Si", "2i", 0.3811, 0.4214, 0.2198], ["Si", "2i", 0.3892, 0.8443, 0.6605], ["O", "1a", 0, 0, 0], ["O", "2i", 0.0157, 0.3122, 0.8717], ["O", "2i", 0.0855, 0.1071, 0.6801], ["O", "2i", 0.1646, 0.3276, 0.2579], ["O", "2i", 0.1564, 0.8084, 0.5539], ["O", "2i", 0.3223, 0.1513, 0.9145], ["O", "2i", 0.3245, 0.3588, 0.0817], ["O", "2i", 0.383, 0.0218, 0.3641], ["O", "2i", 0.3887, 0.9486, 0.778], ["O", "2i", 0.4035, 0.6299, 0.7003], ["O", "2i", 0.4733, 0.6644, 0.2332]], "relaxed_in": "r²SCAN", "starting_structure": "a guess, made by putting other elements into another crystal's structure, and relaxing or resizing it with learned potentials"}, "values": {"filled_shells": {"K 3p": {"electrons_per_atom": 6.0, "centre_eV": -12.0, "lower_mark_eV": -12.1, "upper_mark_eV": -11.9}, "Pb 6s": {"electrons_per_atom": 1.8, "centre_eV": -5.08, "lower_mark_eV": -7.5, "upper_mark_eV": -0.4}, "Pb 6p": {"electrons_per_atom": 1.0, "centre_eV": -2.78, "lower_mark_eV": -5.0, "upper_mark_eV": -0.6}, "Si 3p": {"electrons_per_atom": 0.9, "centre_eV": -5.13, "lower_mark_eV": -7.9, "upper_mark_eV": -2.2}, "O 2p": {"electrons_per_atom": 5.1, "centre_eV": -3.23, "lower_mark_eV": -7.1, "upper_mark_eV": -1.0}}, "shares_within_0.3_eV_of_the_valence_band_top_percent": {"O 2p": 72, "Pb 6s": 17, "Pb 6p": 8, "Si 3p": 1, "the rest": 2}, "shares_within_0.3_eV_of_the_conduction_band_bottom_percent": {"Pb 6p": 67, "O 2p": 12, "Pb 6s": 4, "Si 3p": 3, "the rest": 13}, "shares_of_the_highest_filled_state_percent": {"O 2p": 69, "Pb 6s": 20, "Pb 6p": 8, "Si 3p": 1, "the rest": 2}, "shares_of_the_lowest_empty_state_percent": {"Pb 6p": 67, "O 2p": 11, "Pb 6s": 4, "Si 3p": 2, "the rest": 16}}, "ground_state": {"method": "r²SCAN", "program": "our DFT code", "energy_above_hull_meV_per_atom": 0, "magnetic_order": "none"}, "notes_on_the_results": {"notes": ["The highest energy at which K 3p holds most of the states is −11.90 eV, and the next band begins 2.10 eV above that.", "The remaining notes are on the crystal's structure and ground state.", "The crystal's relaxation moved far from the starting structure."]}, "run_times": {"this_property": ["Our DFT code, r²SCAN single point with density of states (35 atoms, 48 k-points, 405-point k-mesh for the density of states): 2.4 min on 16 vCPUs (Intel Xeon)."]}}